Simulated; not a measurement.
{"series": "Wet etching by OH⁻, with 3 further water molecules: MH₂ with two M′H₃ groups, one of which leaves", "what_changes": "the elements M and M′", "about": "These values are gathered from the members' own records, and the series may have further members that aren't given here. A pair of members is compared in the methods that have both. The methods disagree on it if two put it in opposite orders, each by more than any stated margin, and it's otherwise too close to tell if one is within that margin. Signs are counted likewise. A percentage is null where the mean size is within the margin. Agreement between methods doesn't show that they're right.", "quantities": [{"quantity": "the free-energy barrier at 25 °C, in kJ/mol, as the largest rise from the separate reactants, their complex or an intermediate", "methods_and_checks": ["Each cluster is a free molecule, whose name gives the bond that breaks after a dash, or as atoms 1 and 2 of its SMILES, and one step's rate isn't a film's etch rate. The functionals' values are def2-TZVPD single points by PySCF 2.15.1, in SMD water unless another continuum is named, on B3LYP-D4's structures, which a learned potential proposed, and with B3LYP-D4's vibrations. Any CCSD(T) is Psi4 1.11's DLPNO, with MP2's correction to the basis limit and ωB97M-V's solvation. The separate reactants are the cluster alone, and the etchant with its waters, each at 1 mol/L but for water, which is pure. Every method's barrier is along the path whose top is the lowest found by ωB97M-V, though it may start from a minimum beside that path, and every method's highest free energy is on that same path, which needn't be the lowest by the other methods. These calculations missed their check against measurements. ωB97M-V's barriers are 13 kJ/mol (17%) off on average for molecules in water, and order 49 of 53 clearly different pairs rightly, but its differences are about as far off as the measured ones are large. Against films' etch rates it's 27 kJ/mol (30%) off for Si, Ge and their compounds, and 44 (54%) too low for metals' oxides. It orders only 24 of 35 clear pairs of films rightly, and wrongly makes nitride faster than silica in dilute HF, and Ge slower than Si in H₂O₂.", "Water's own path also runs in such a bath, so a barrier above water's doesn't mean that this etchant slows the step."], "members": [{"member": "SiH₂(SiH₃)–SiH₃", "note": "Associative.", "ωB97M-V": 54.0, "PBE0-D3(BJ)": 58.5, "r²SCAN-D4": 56.4, "LC-ωPBE-D3(BJ)": 72.1, "CCSD(T)": 60.1, "ωB97M-V in C-PCM": 46.0}, {"member": "SiH₂(GeH₃)–GeH₃", "note": "Associative.", "ωB97M-V": 51.8, "PBE0-D3(BJ)": 55.9, "r²SCAN-D4": 51.5, "LC-ωPBE-D3(BJ)": 58.8, "CCSD(T)": 58.9, "ωB97M-V in C-PCM": 44.1}, {"member": "GeH₂(SiH₃)–SiH₃", "note": "Direct.", "ωB97M-V": 121.0, "PBE0-D3(BJ)": 125.1, "r²SCAN-D4": 127.5, "LC-ωPBE-D3(BJ)": 135.7, "CCSD(T)": 127.1, "ωB97M-V in C-PCM": 116.8}, {"member": "GeH₂(GeH₃)–GeH₃", "note": "Direct. Its record lists a doubt.", "ωB97M-V": 110.6, "PBE0-D3(BJ)": 107.4, "r²SCAN-D4": 94.8, "LC-ωPBE-D3(BJ)": 120.1, "CCSD(T)": 112.3, "ωB97M-V in C-PCM": 101.6}], "agreement": {"margin": 4.0, "all methods": {"on_each_member's_sign": {"agree": 4, "disagree": 0}, "on_each_pair's_order": {"agree": 5, "disagree": 0, "too_close_to_tell": 1}}, "PBE0-D3(BJ) against ωB97M-V": {"on_each_member's_sign": {"agree": 4, "disagree": 0}, "on_each_pair's_order": {"agree": 5, "disagree": 0, "too_close_to_tell": 1}, "mean_difference": 2.38, "mean_absolute_difference_as_percent_of_the_mean_size": 4.7, "mean_absolute_difference_in_changes_between_members_as_percent_of_their_mean_size": 8.7}, "r²SCAN-D4 against ωB97M-V": {"on_each_member's_sign": {"agree": 4, "disagree": 0}, "on_each_pair's_order": {"agree": 5, "disagree": 0, "too_close_to_tell": 1}, "mean_difference": -1.8, "mean_absolute_difference_as_percent_of_the_mean_size": 7.4, "mean_absolute_difference_in_changes_between_members_as_percent_of_their_mean_size": 26.3}, "LC-ωPBE-D3(BJ) against ωB97M-V": {"on_each_member's_sign": {"agree": 4, "disagree": 0}, "on_each_pair's_order": {"agree": 5, "disagree": 0, "too_close_to_tell": 1}, "mean_difference": 12.3, "mean_absolute_difference_as_percent_of_the_mean_size": 14.6, "mean_absolute_difference_in_changes_between_members_as_percent_of_their_mean_size": 14.6}, "CCSD(T) against ωB97M-V": {"on_each_member's_sign": {"agree": 4, "disagree": 0}, "on_each_pair's_order": {"agree": 5, "disagree": 0, "too_close_to_tell": 1}, "mean_difference": 5.25, "mean_absolute_difference_as_percent_of_the_mean_size": 6.2, "mean_absolute_difference_in_changes_between_members_as_percent_of_their_mean_size": 6.1}, "ωB97M-V in C-PCM against ωB97M-V": {"on_each_member's_sign": {"agree": 4, "disagree": 0}, "on_each_pair's_order": {"agree": 5, "disagree": 0, "too_close_to_tell": 1}, "mean_difference": -7.22, "mean_absolute_difference_as_percent_of_the_mean_size": 8.6, "mean_absolute_difference_in_changes_between_members_as_percent_of_their_mean_size": 5.6}}}, {"quantity": "the path's highest free energy above the separate reactants at 25 °C, in kJ/mol", "methods_and_checks": ["Each cluster is a free molecule, whose name gives the bond that breaks after a dash, or as atoms 1 and 2 of its SMILES, and one step's rate isn't a film's etch rate. The functionals' values are def2-TZVPD single points by PySCF 2.15.1, in SMD water unless another continuum is named, on B3LYP-D4's structures, which a learned potential proposed, and with B3LYP-D4's vibrations. Any CCSD(T) is Psi4 1.11's DLPNO, with MP2's correction to the basis limit and ωB97M-V's solvation. The separate reactants are the cluster alone, and the etchant with its waters, each at 1 mol/L but for water, which is pure. Every method's barrier is along the path whose top is the lowest found by ωB97M-V, though it may start from a minimum beside that path, and every method's highest free energy is on that same path, which needn't be the lowest by the other methods. These calculations missed their check against measurements. ωB97M-V's barriers are 13 kJ/mol (17%) off on average for molecules in water, and order 49 of 53 clearly different pairs rightly, but its differences are about as far off as the measured ones are large. Against films' etch rates it's 27 kJ/mol (30%) off for Si, Ge and their compounds, and 44 (54%) too low for metals' oxides. It orders only 24 of 35 clear pairs of films rightly, and wrongly makes nitride faster than silica in dilute HF, and Ge slower than Si in H₂O₂.", "Water's own path also runs in such a bath, so a barrier above water's doesn't mean that this etchant slows the step."], "members": [{"member": "SiH₂(SiH₃)–SiH₃", "ωB97M-V": 54.0, "PBE0-D3(BJ)": 58.5, "r²SCAN-D4": 56.4, "LC-ωPBE-D3(BJ)": 72.1, "CCSD(T)": 60.1, "ωB97M-V in C-PCM": 46.0}, {"member": "SiH₂(GeH₃)–GeH₃", "ωB97M-V": 51.8, "PBE0-D3(BJ)": 55.9, "r²SCAN-D4": 51.5, "LC-ωPBE-D3(BJ)": 58.8, "CCSD(T)": 58.9, "ωB97M-V in C-PCM": 44.1}, {"member": "GeH₂(SiH₃)–SiH₃", "ωB97M-V": 121.0, "PBE0-D3(BJ)": 125.1, "r²SCAN-D4": 127.5, "LC-ωPBE-D3(BJ)": 135.7, "CCSD(T)": 127.1, "ωB97M-V in C-PCM": 116.8}, {"member": "GeH₂(GeH₃)–GeH₃", "ωB97M-V": 110.6, "PBE0-D3(BJ)": 107.4, "r²SCAN-D4": 94.8, "LC-ωPBE-D3(BJ)": 120.1, "CCSD(T)": 112.3, "ωB97M-V in C-PCM": 101.6}], "agreement": {"margin": 4.0, "all methods": {"on_each_member's_sign": {"agree": 4, "disagree": 0}, "on_each_pair's_order": {"agree": 5, "disagree": 0, "too_close_to_tell": 1}}, "PBE0-D3(BJ) against ωB97M-V": {"on_each_member's_sign": {"agree": 4, "disagree": 0}, "on_each_pair's_order": {"agree": 5, "disagree": 0, "too_close_to_tell": 1}, "mean_difference": 2.38, "mean_absolute_difference_as_percent_of_the_mean_size": 4.7, "mean_absolute_difference_in_changes_between_members_as_percent_of_their_mean_size": 8.7}, "r²SCAN-D4 against ωB97M-V": {"on_each_member's_sign": {"agree": 4, "disagree": 0}, "on_each_pair's_order": {"agree": 5, "disagree": 0, "too_close_to_tell": 1}, "mean_difference": -1.8, "mean_absolute_difference_as_percent_of_the_mean_size": 7.4, "mean_absolute_difference_in_changes_between_members_as_percent_of_their_mean_size": 26.3}, "LC-ωPBE-D3(BJ) against ωB97M-V": {"on_each_member's_sign": {"agree": 4, "disagree": 0}, "on_each_pair's_order": {"agree": 5, "disagree": 0, "too_close_to_tell": 1}, "mean_difference": 12.3, "mean_absolute_difference_as_percent_of_the_mean_size": 14.6, "mean_absolute_difference_in_changes_between_members_as_percent_of_their_mean_size": 14.6}, "CCSD(T) against ωB97M-V": {"on_each_member's_sign": {"agree": 4, "disagree": 0}, "on_each_pair's_order": {"agree": 5, "disagree": 0, "too_close_to_tell": 1}, "mean_difference": 5.25, "mean_absolute_difference_as_percent_of_the_mean_size": 6.2, "mean_absolute_difference_in_changes_between_members_as_percent_of_their_mean_size": 6.1}, "ωB97M-V in C-PCM against ωB97M-V": {"on_each_member's_sign": {"agree": 4, "disagree": 0}, "on_each_pair's_order": {"agree": 5, "disagree": 0, "too_close_to_tell": 1}, "mean_difference": -7.22, "mean_absolute_difference_as_percent_of_the_mean_size": 8.6, "mean_absolute_difference_in_changes_between_members_as_percent_of_their_mean_size": 5.6}}}]}